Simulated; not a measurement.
{"material": "Pnma Ni₂Si(001) on P4/nmm SnO(001)", "family": "metals on semiconductors and insulators", "design": {"substrate": "SnO", "film": "Ni2Si", "fit": 1}, "method": "One abrupt interface between two stoichiometric slabs in vacuum, at 0 K, with the film strained to the substrate. Indices are on the axes of each space group's standard setting. Each crystal was relaxed beforehand in r²SCAN+rVV10 in VASP. The learned potential PET-MAD ranked its faces and endings, and with D3 chose the arrangement, and but for magnetic metals and some other magnets set the film's thinning and inner displacements and each slab's far face, which DFT holds as they are. r²SCAN+rVV10 in our DFT code (PAW, 480 eV, dipole correction) relaxed up to 6 Å on each side of the interface, and the same atoms of each slab alone, for up to three pairs of endings. The values are those of the pair with the highest work of separation less the cost of its two cuts, which is the potential's less what the bare slabs gain in DFT. Band edges are those of the unstrained bulk crystals in HSE06, plus any spin–orbit shift from r²SCAN in VASP, lined up by the atoms' potentials in each slab's middle, and followed to the interface along any field there.", "check_against_measurements": {"summary": "The barriers were compared with published measurements on 249 pairs, whatever face was measured and with a pair's two barriers related by its measured gap, and were 0.45 eV off for electrons and 0.53 for holes (root mean square), with the largest misses on wide gaps. Their differences between two substrates under one metal beat predicting none, though for electrons only narrowly without the gaps of over 5 eV, but those between two metals on one substrate didn't: they were 0.44 eV off against 0.38, though 70% of those measured at 0.2 eV or more had the right sign. The works were compared with those of 62 pairs, mostly from liquid drops on ceramics or glass and then raised by 28% (the median by which the solid metals' calculated surface energies exceed their liquids' measured surface tensions), and were 0.76 J/m² too high on average, most of all on nitrides, SiC and diamond, and their differences were worse than predicting none (1.04 against 0.54 J/m²). The dipole is unchecked. Where two metals' barriers were calculated to differ by 0.65 eV or more, the measured difference was typically a third of that, so a ranking of metals is the calculation's, and may not hold in real contacts. The 25 electron barriers that were calculated at 0.6 eV or less, with 1.5 eV or more for holes, were 0.5 eV too low on average. About a fifth of the library was added after this comparison: most of its magnets, ordered alloys and semimetals, every crystal of over 24 atoms, and those with Pr, Nd or a noble gas. Eleven electron barriers with those metals, seven of them Cr's, were then 0.77 eV off, or 0.43 without Cr on BN, which was 2.2 eV too low. Three more were stopped unfinished.", "properties": {"electron barrier": {"bar": "missed, with an error in a change of substrate of 0.63 eV, against a bar of 0.40 and 1.31 for predicting no change", "least_change_taken_as_resolved": "0.65 eV"}, "hole barrier": {"bar": "missed, with an error in a change of substrate of 0.80 eV, against a bar of 0.40 and 1.71 for predicting no change", "least_change_taken_as_resolved": "0.8 eV"}}, "failed": {"a barrier's change between two metals on one substrate": "an error of 0.44 eV, against a bar of 0.40 and 0.38 for predicting no change", "work of separation": "an error in a change of 1.04 J/m², against a bar of 0.45 and 0.54 for predicting no change"}}, "known_limit": "Against measurements of liquid metals on crystals with a gap, this method's works of separation did worse than predicting no change. They are those of ideal, clean faces, and can be many times the measured ones, above all on diamond, SiC and nitrides.", "warnings": ["Nothing tests how far the two crystals would react in time, or whether this interface could be grown. Other faces, endings or oxygen contents can give very different values."], "caution": "Some of these results are doubtful; see the notes after them.", "substrate": {"formula": "SnO", "space_group": "P4/nmm", "lattice_lengths_A": [3.797, 3.797, 4.771], "face": "(001)", "cells_in_the_ending": 1, "outer_planes_before_relaxing": "Sn, O₂ at 1.2 Å, Sn at 2.3 Å", "on_the_relaxed_bare_face": "each element's outermost atom lies at a depth of 0.0 Å for Sn and 1.2 Å for O", "hse06_gap_eV": 0.24, "r2scan_rvv10_gap_without_spin_orbit_coupling_eV": -0.01, "spin_orbit_coupling_included": true, "bare_ionisation_energy_eV": 4.36, "bare_electron_affinity_eV": 4.12}, "film": {"formula": "Ni2Si", "space_group": "Pnma", "lattice_lengths_A": [4.913, 3.698, 6.996], "face": "(001)", "cells_in_the_ending": 1, "outer_planes_before_relaxing": "Ni, Si at 0.6 Å, Ni at 1.0 Å, Ni at 1.9 Å", "on_the_relaxed_bare_face": "each element's outermost atom lies at a depth of 0.0 Å for Ni and 0.5 Å for Si", "note": "The lattice lengths are the unstrained crystal's, and the bare levels the strained film's.", "bare_work_function_eV": 4.67}, "fit": "3 cells of Ni₂Si(001) on 4 of SnO(001), with [010] along [100], in 57.7 Å² and 152 atoms; the film is strained by +3.1% and +2.7% in the plane and −1.8% along its normal", "values": {"electron_barrier_eV": 0.02, "hole_barrier_eV": 0.22, "work_of_separation_J_per_m2": 1.26, "shortest_distance_across_A": 2.41, "interface_dipole_eV": 0.54}, "standard_errors": {"work_of_separation_J_per_m2": 0.04, "electron_barrier_eV": 0.2, "hole_barrier_eV": 0.2, "interface_dipole_eV": 0.21, "shortest_distance_across_A": 0.06}, "definitions": {"electron_barrier_eV": "The substrate's conduction edge less the Fermi level.", "hole_barrier_eV": "The Fermi level less the substrate's valence edge.", "work_of_separation_J_per_m2": "The energy to part the interface into two relaxed slabs, with the film still strained.", "shortest_distance_across_A": "The shortest distance between an atom of the substrate and one of the film.", "interface_dipole_eV": "How far joining raises the film's levels against the substrate's, from where a common vacuum level puts them.", "standard_errors": "Rough allowances for tied endings, a field in a slab, charge in r²SCAN's bands or a semimetal's gap on the k-mesh. They aren't statistical, and leave out the method's own error."}, "search": ["the learned potential PET-MAD, with D3's dispersion, relaxed 30 placings of 3 pairs of endings, and has a work of separation of 1.36 J/m² for this one", "SnO ends, before relaxing and in one cell of its face, in Sn, O₂ at 1.2 Å, Sn at 2.3 Å", "Ni₂Si ends, before relaxing and in one cell of its face, in Ni, Si at 0.6 Å, Ni at 1.0 Å, Ni at 1.9 Å"], "other_endings": ["in the same DFT with Ni₂Si ending in Ni, Si at 0.4 Å, Ni at 1.0 Å, Ni at 1.6 Å, which ranks 0.03 J/m² behind: electron barrier 0.05 eV, hole barrier 0.19 eV, dipole +0.43 eV and work of separation 1.34 J/m², with a bare work function of 4.59 eV for Ni₂Si and Ni–Sn nearest across (its joined cell's furthest atom, of Ni, moved 0.59 Å; less sure, for charge in r²SCAN's own bands)", "in the same DFT with Ni₂Si ending in Si, Ni at 0.4 Å, Ni at 1.2 Å, Si at 1.6 Å, which ranks 0.32 J/m² behind: electron barrier −0.32 eV, hole barrier 0.56 eV, dipole +1.09 eV and work of separation 1.03 J/m², with a bare work function of 4.89 eV for Ni₂Si and Ni–Sn nearest across (its joined cell's furthest atom, of Si, moved 0.49 Å; less sure, for charge in r²SCAN's own bands and a negative barrier)", "another pair of endings ties with the first, in this ranking or in the potential's alone, so its values could have come first"], "bonding": "shortest distance across 2.41 Å (Ni–Sn, the film's atom first); contacts within 1.17 times their covalent radii and 0.7 Å of both atoms' shortest: Ni–Sn 8.7 per nm² at 2.41–2.80 Å", "structure": {"cell_A": [[3.797, 0.0, 0.0], [0.0, 15.189, 0.0], [0.0, 0.0, 50.4]], "symbols": "Sn O O Sn Sn O O Sn Sn O O Sn Sn O O Sn Sn O O Sn Sn O O Sn Sn O O Sn Sn O O Sn Sn O O Sn Sn O O Sn Sn O O Sn Sn O O Sn Sn O O Sn Sn O O Sn Sn O O Sn Sn O O Sn Sn O O Sn Sn O O Sn Sn O O Sn Sn O O Sn Ni Si Ni Ni Si Ni Ni Si Ni Ni Si Ni Ni Si Ni Ni Si Ni Ni Si Ni Ni Si Ni Ni Si Ni Ni Si Ni Ni Si Ni Ni Si Ni Ni Si Ni Ni Si Ni Ni Si Ni Ni Si Ni Ni Si Ni Ni Si Ni Ni Si Ni Ni Si Ni Ni Si Ni Ni Si Ni Ni Si Ni Ni Si Ni", "substrate_atoms": 80, "positions_from_the_learned_potential_A": [[3.79, 1.9, 7.0], [3.79, 0.0, 8.16], [1.89, 1.9, 8.16], [1.89, 0.0, 9.31], [0.0, 1.9, 11.9], [0.0, 0.0, 13.06], [1.9, 1.9, 13.06], [1.9, 0.0, 14.21], [0.0, 1.9, 16.67], [0.0, 0.0, 17.83], [1.9, 1.9, 17.83], [1.9, 0.0, 18.98], [0.0, 1.9, 21.44], [0.0, 0.0, 22.6], [1.9, 1.9, 22.6], [1.9, 0.0, 23.75], [0.0, 1.76, 26.46], [0.0, 15.14, 27.76], [1.9, 1.95, 27.47], [1.89, 14.98, 29.02], [3.79, 5.7, 7.0], [3.79, 3.8, 8.16], [1.89, 5.7, 8.16], [1.89, 3.8, 9.31], [0.0, 5.7, 11.9], [0.0, 3.8, 13.06], [1.9, 5.7, 13.06], [1.9, 3.8, 14.21], [0.0, 5.7, 16.67], [0.0, 3.8, 17.83], [1.9, 5.7, 17.83], [1.9, 3.8, 18.98], [0.0, 5.7, 21.44], [0.0, 3.8, 22.6], [1.9, 5.7, 22.6], [1.9, 3.8, 23.75], [0.0, 5.67, 26.51], [0.0, 3.81, 27.62], [1.9, 5.67, 27.72], [1.9, 3.69, 28.65], [3.79, 9.5, 7.0], [3.79, 7.6, 8.16], [1.89, 9.5, 8.16], [1.89, 7.6, 9.31], [0.0, 9.49, 11.9], [0.0, 7.59, 13.06], [1.9, 9.49, 13.06], [1.9, 7.59, 14.21], [0.0, 9.49, 16.67], [0.0, 7.59, 17.83], [1.9, 9.49, 17.83], [1.9, 7.59, 18.98], [0.0, 9.49, 21.44], [0.0, 7.59, 22.6], [1.9, 9.49, 22.6], [1.9, 7.59, 23.75], [3.79, 9.47, 26.39], [3.79, 7.62, 27.66], [1.89, 9.52, 27.6], [1.9, 7.63, 28.73], [3.79, 13.29, 7.0], [3.79, 11.4, 8.16], [1.89, 13.29, 8.16], [1.89, 11.4, 9.31], [0.0, 13.29, 11.9], [0.0, 11.39, 13.06], [1.9, 13.29, 13.06], [1.9, 11.39, 14.21], [0.0, 13.29, 16.67], [0.0, 11.39, 17.83], [1.9, 13.29, 17.83], [1.9, 11.39, 18.98], [0.0, 13.29, 21.44], [0.0, 11.39, 22.6], [1.9, 13.29, 22.6], [1.9, 11.39, 23.75], [3.8, 13.49, 26.27], [3.79, 11.41, 27.4], [1.9, 13.29, 27.28], [1.89, 11.52, 28.42], [1.86, 4.97, 43.4], [3.76, 8.85, 43.0], [3.77, 6.49, 42.63], [1.87, 8.12, 41.87], [1.87, 5.92, 41.42], [3.77, 9.66, 40.78], [3.76, 7.13, 40.2], [1.87, 8.42, 39.59], [1.87, 5.64, 39.2], [3.77, 8.99, 38.39], [3.77, 6.24, 38.04], [1.87, 7.5, 37.4], [1.87, 4.97, 36.77], [3.77, 8.77, 36.13], [3.77, 6.46, 35.75], [1.87, 8.15, 34.97], [1.87, 5.87, 34.56], [3.76, 9.73, 34.05], [3.76, 7.21, 33.22], [1.87, 8.75, 32.82], [1.87, 5.3, 32.36], [3.77, 9.3, 31.58], [3.77, 6.04, 31.26], [1.87, 7.38, 31.1], [1.86, 15.1, 43.4], [3.76, 3.79, 43.0], [3.77, 1.43, 42.63], [1.87, 3.06, 41.87], [1.87, 0.86, 41.42], [3.77, 4.59, 40.78], [3.76, 2.07, 40.2], [1.87, 3.36, 39.59], [1.87, 0.58, 39.2], [3.77, 3.93, 38.39], [3.77, 1.18, 38.04], [1.87, 2.44, 37.4], [1.87, 15.09, 36.77], [3.77, 3.71, 36.13], [3.77, 1.41, 35.82], [1.87, 3.13, 34.94], [1.87, 0.81, 34.65], [3.77, 4.56, 33.92], [3.77, 2.01, 33.43], [1.87, 3.11, 32.66], [1.87, 0.52, 32.39], [3.77, 3.71, 31.41], [3.77, 1.2, 31.22], [1.87, 2.16, 30.54], [1.86, 10.03, 43.4], [3.76, 13.92, 43.0], [3.77, 11.55, 42.63], [1.87, 13.18, 41.87], [1.87, 10.99, 41.42], [3.77, 14.72, 40.78], [3.76, 12.19, 40.2], [1.87, 13.48, 39.59], [1.87, 10.7, 39.2], [3.77, 14.05, 38.39], [3.77, 11.31, 38.04], [1.87, 12.56, 37.4], [1.87, 10.03, 36.77], [3.77, 13.83, 36.13], [3.77, 11.54, 35.83], [1.87, 13.28, 34.97], [1.87, 11.0, 34.62], [3.77, 14.73, 33.97], [3.77, 12.23, 33.46], [1.87, 13.45, 32.72], [1.87, 10.93, 32.31], [3.77, 14.07, 31.54], [3.77, 11.6, 31.14], [1.88, 12.72, 30.51]], "relaxed_positions_A": [[3.79, 1.9, 7.0], [3.79, 0.0, 8.16], [1.89, 1.9, 8.16], [1.89, 0.0, 9.31], [0.0, 1.9, 11.9], [0.0, 0.0, 13.06], [1.9, 1.9, 13.06], [1.9, 0.0, 14.21], [0.0, 1.9, 16.67], [0.0, 0.0, 17.83], [1.9, 1.9, 17.83], [1.9, 0.0, 18.98], [0.0, 1.9, 21.44], [0.0, 0.0, 22.6], [1.9, 1.9, 22.6], [1.9, 0.0, 23.75], [-0.0, 1.77, 26.32], [-0.01, 15.15, 27.62], [1.89, 1.98, 27.29], [1.88, 15.05, 28.98], [3.79, 5.7, 7.0], [3.79, 3.8, 8.16], [1.89, 5.7, 8.16], [1.89, 3.8, 9.31], [0.0, 5.7, 11.9], [0.0, 3.8, 13.06], [1.9, 5.7, 13.06], [1.9, 3.8, 14.21], [0.0, 5.7, 16.67], [0.0, 3.8, 17.83], [1.9, 5.7, 17.83], [1.9, 3.8, 18.98], [0.0, 5.7, 21.44], [0.0, 3.8, 22.6], [1.9, 5.7, 22.6], [1.9, 3.8, 23.75], [-0.0, 5.67, 26.44], [-0.0, 3.82, 27.51], [1.89, 5.68, 27.65], [1.9, 3.66, 28.56], [3.79, 9.5, 7.0], [3.79, 7.6, 8.16], [1.89, 9.5, 8.16], [1.89, 7.6, 9.31], [0.0, 9.49, 11.9], [0.0, 7.59, 13.06], [1.9, 9.49, 13.06], [1.9, 7.59, 14.21], [0.0, 9.49, 16.67], [0.0, 7.59, 17.83], [1.9, 9.49, 17.83], [1.9, 7.59, 18.98], [0.0, 9.49, 21.44], [0.0, 7.59, 22.6], [1.9, 9.49, 22.6], [1.9, 7.59, 23.75], [3.79, 9.46, 26.34], [3.79, 7.61, 27.61], [1.89, 9.51, 27.55], [1.89, 7.62, 28.7], [3.79, 13.29, 7.0], [3.79, 11.4, 8.16], [1.89, 13.29, 8.16], [1.89, 11.4, 9.31], [0.0, 13.29, 11.9], [0.0, 11.39, 13.06], [1.9, 13.29, 13.06], [1.9, 11.39, 14.21], [0.0, 13.29, 16.67], [0.0, 11.39, 17.83], [1.9, 13.29, 17.83], [1.9, 11.39, 18.98], [0.0, 13.29, 21.44], [0.0, 11.39, 22.6], [1.9, 13.29, 22.6], [1.9, 11.39, 23.75], [3.79, 13.48, 26.19], [3.79, 11.38, 27.35], [1.89, 13.24, 27.16], [1.89, 11.54, 28.37], [1.87, 4.93, 43.39], [3.77, 8.81, 42.99], [3.77, 6.45, 42.62], [1.87, 8.08, 41.86], [1.87, 5.88, 41.41], [3.77, 9.61, 40.77], [3.77, 7.09, 40.19], [1.87, 8.38, 39.58], [1.87, 5.6, 39.19], [3.77, 8.94, 38.38], [3.77, 6.2, 38.03], [1.87, 7.46, 37.39], [1.87, 4.92, 36.76], [3.77, 8.73, 36.12], [3.77, 6.43, 35.75], [1.87, 8.12, 34.95], [1.87, 5.85, 34.56], [3.77, 9.69, 34.07], [3.77, 7.19, 33.21], [1.87, 8.75, 32.8], [1.87, 5.32, 32.37], [3.77, 9.33, 31.59], [3.77, 6.02, 31.23], [1.88, 7.38, 31.1], [1.87, 15.05, 43.39], [3.77, 3.75, 42.99], [3.77, 1.38, 42.62], [1.87, 3.02, 41.86], [1.87, 0.82, 41.41], [3.77, 4.55, 40.77], [3.77, 2.02, 40.19], [1.87, 3.31, 39.58], [1.87, 0.53, 39.19], [3.77, 3.88, 38.38], [3.77, 1.14, 38.03], [1.87, 2.39, 37.39], [1.87, 15.05, 36.76], [3.77, 3.66, 36.12], [3.77, 1.38, 35.82], [1.87, 3.13, 34.93], [1.87, 0.82, 34.63], [3.77, 4.57, 33.94], [3.77, 2.03, 33.43], [1.87, 3.1, 32.65], [1.88, 0.55, 32.37], [3.77, 3.7, 31.44], [3.78, 1.19, 31.19], [1.88, 2.2, 30.51], [1.87, 9.99, 43.39], [3.77, 13.87, 42.99], [3.77, 11.51, 42.62], [1.87, 13.14, 41.86], [1.87, 10.94, 41.41], [3.77, 14.68, 40.77], [3.77, 12.15, 40.19], [1.87, 13.44, 39.58], [1.87, 10.66, 39.19], [3.77, 14.01, 38.38], [3.77, 11.26, 38.03], [1.87, 12.52, 37.39], [1.87, 9.99, 36.76], [3.77, 13.79, 36.12], [3.77, 11.49, 35.84], [1.87, 13.25, 34.95], [1.87, 10.98, 34.61], [3.77, 14.74, 34.0], [3.77, 12.23, 33.46], [1.88, 13.46, 32.71], [1.88, 10.96, 32.3], [3.78, 14.07, 31.55], [3.78, 11.65, 31.18], [1.88, 12.76, 30.47]], "largest_force_eV_per_A": 0.027}, "notes_on_the_results": {"warnings": ["r²SCAN all but closes SnO's gap, so its edges are less sure.", "The Fermi level has reached r²SCAN's own conduction band, whose carriers hold it back, so the barriers are less sure. The edges are read just behind the relaxed atoms."]}, "run_times": ["structure search with the learned potential PET-MAD and D3 (152 atoms): 392 s on 16 vCPUs (AMD EPYC).", "r²SCAN+rVV10 potentials and edges of a bulk crystal in our DFT code (4 atoms): 7 s on 16 vCPUs (Intel Xeon).", "HSE06 band edges of a bulk crystal in our DFT code (4 atoms): 8 s on 16 vCPUs (AMD EPYC).", "r²SCAN+rVV10 relaxation of a slab in our DFT code, 7 runs (72 to 152 atoms): 92 to 807 s each on 16 vCPUs (AMD EPYC, Intel Xeon).", "r²SCAN+rVV10 single point of a slab in our DFT code, 7 runs (72 to 152 atoms): 71 to 938 s each on 16 vCPUs (AMD EPYC, Intel Xeon)."]}